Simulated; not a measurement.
{"material": "P-62m TaN(10-11) on Pbca HfO₂(010)", "family": "metals on semiconductors and insulators", "design": {"substrate": "HfO2 Pbca", "film": "TaN", "fit": 1}, "method": "One abrupt interface between two stoichiometric slabs in vacuum, at 0 K, with the film strained to the substrate. Indices are on the axes of each space group's standard setting. Each crystal was relaxed beforehand in r²SCAN+rVV10 in VASP. The learned potential PET-MAD ranked its faces and endings, and with D3 chose the arrangement, and but for magnetic metals and some other magnets set the film's thinning and inner displacements and each slab's far face, which DFT holds as they are. r²SCAN+rVV10 in our DFT code (PAW, 480 eV, dipole correction) relaxed up to 6 Å on each side of the interface, and the same atoms of each slab alone, for up to three pairs of endings. The values are those of the pair with the highest work of separation less the cost of its two cuts, which is the potential's less what the bare slabs gain in DFT. Band edges are those of the unstrained bulk crystals in HSE06, plus any spin–orbit shift from r²SCAN in VASP, lined up by the atoms' potentials in each slab's middle, and followed to the interface along any field there.", "check_against_measurements": {"summary": "The barriers were compared with published measurements on 249 pairs, whatever face was measured and with a pair's two barriers related by its measured gap, and were 0.45 eV off for electrons and 0.53 for holes (root mean square), with the largest misses on wide gaps. Their differences between two substrates under one metal beat predicting none, though for electrons only narrowly without the gaps of over 5 eV, but those between two metals on one substrate didn't: they were 0.44 eV off against 0.38, though 70% of those measured at 0.2 eV or more had the right sign. The works were compared with those of 62 pairs, mostly from liquid drops on ceramics or glass and then raised by 28% (the median by which the solid metals' calculated surface energies exceed their liquids' measured surface tensions), and were 0.76 J/m² too high on average, most of all on nitrides, SiC and diamond, and their differences were worse than predicting none (1.04 against 0.54 J/m²). The dipole is unchecked. Where two metals' barriers were calculated to differ by 0.65 eV or more, the measured difference was typically a third of that, so a ranking of metals is the calculation's, and may not hold in real contacts. The 25 electron barriers that were calculated at 0.6 eV or less, with 1.5 eV or more for holes, were 0.5 eV too low on average. About a fifth of the library was added after this comparison: most of its magnets, ordered alloys and semimetals, every crystal of over 24 atoms, and those with Pr, Nd or a noble gas. Eleven electron barriers with those metals, seven of them Cr's, were then 0.77 eV off, or 0.43 without Cr on BN, which was 2.2 eV too low. Three more were stopped unfinished.", "properties": {"electron barrier": {"bar": "missed, with an error in a change of substrate of 0.63 eV, against a bar of 0.40 and 1.31 for predicting no change", "least_change_taken_as_resolved": "0.65 eV"}, "hole barrier": {"bar": "missed, with an error in a change of substrate of 0.80 eV, against a bar of 0.40 and 1.71 for predicting no change", "least_change_taken_as_resolved": "0.8 eV"}}, "failed": {"a barrier's change between two metals on one substrate": "an error of 0.44 eV, against a bar of 0.40 and 0.38 for predicting no change", "work of separation": "an error in a change of 1.04 J/m², against a bar of 0.45 and 0.54 for predicting no change"}}, "known_limit": "Against measurements of liquid metals on crystals with a gap, this method's works of separation did worse than predicting no change. They are those of ideal, clean faces, and can be many times the measured ones, above all on diamond, SiC and nitrides.", "warnings": ["Nothing tests how far the two crystals would react in time, or whether this interface could be grown. Other faces, endings or oxygen contents can give very different values."], "caution": "Some of these results are doubtful; see the notes after them.", "substrate": {"formula": "HfO2", "space_group": "Pbca", "lattice_lengths_A": [5.037, 9.968, 5.214], "face": "(010)", "cells_in_the_ending": 1, "outer_planes_before_relaxing": "O₂, Hf₂ at 0.9 Å, O₂ at 1.8 Å, O₂ at 2.3 Å", "on_the_relaxed_bare_face": "each element's outermost atom lies at a depth of 0.0 Å for O and 1.0 Å for Hf", "hse06_gap_eV": 6.01, "r2scan_rvv10_gap_without_spin_orbit_coupling_eV": 4.88, "spin_orbit_coupling_included": true, "bare_ionisation_energy_eV": 8.65, "bare_electron_affinity_eV": 2.64}, "film": {"formula": "TaN", "space_group": "P-62m", "lattice_lengths_A": [5.193, 5.193, 2.905], "face": "(10-11)", "cells_in_the_ending": 1, "outer_planes_before_relaxing": "N, Ta at 0.6 Å, TaN at 1.0 Å, Ta at 1.4 Å", "on_the_relaxed_bare_face": "each element's outermost atom lies at a depth of 0.0 Å for N and 0.6 Å for Ta", "note": "The lattice lengths are the unstrained crystal's, and the bare levels the strained film's.", "bare_work_function_eV": 4.14}, "fit": "2 cells of TaN(10-11) on 2 of HfO₂(010), with [1-210] along [100], in 52.5 Å² and 156 atoms; the film is strained by −2.6% and −3.0% in the plane and +2.0% along its normal", "values": {"electron_barrier_eV": 0.98, "hole_barrier_eV": 5.03, "work_of_separation_J_per_m2": 2.74, "shortest_distance_across_A": 2.0, "interface_dipole_eV": 0.52}, "standard_errors": {}, "definitions": {"electron_barrier_eV": "The substrate's conduction edge less the Fermi level.", "hole_barrier_eV": "The Fermi level less the substrate's valence edge.", "work_of_separation_J_per_m2": "The energy to part the interface into two relaxed slabs, with the film still strained.", "shortest_distance_across_A": "The shortest distance between an atom of the substrate and one of the film.", "interface_dipole_eV": "How far joining raises the film's levels against the substrate's, from where a common vacuum level puts them."}, "search": ["the learned potential PET-MAD, with D3's dispersion, relaxed 32 placings, and has a work of separation of 2.96 J/m² for this one", "HfO₂ ends, before relaxing and in one cell of its face, in O₂, Hf₂ at 0.9 Å, O₂ at 1.8 Å, O₂ at 2.3 Å", "TaN ends, before relaxing and in one cell of its face, in N, Ta at 0.6 Å, TaN at 1.0 Å, Ta at 1.4 Å"], "other_endings": [], "bonding": "shortest distance across 2.00 Å (Ta–O, the film's atom first); contacts within 1.17 times their covalent radii and 0.7 Å of both atoms' shortest: Ta–O 7.6 per nm² at 2.00–2.11 Å, N–Hf 3.8 per nm² at 2.16–2.41 Å, Ta–Hf 1.9 per nm² at 3.85 Å", "structure": {"cell_A": [[5.037, 0.0, 0.0], [0.0, 10.428, 0.0], [0.0, 0.0, 46.08]], "symbols": "O O Hf Hf O O O O Hf Hf O O O O Hf Hf O O O O Hf Hf O O O O Hf Hf O O O O Hf Hf O O O O Hf Hf O O O O Hf Hf O O O O Hf Hf O O O O Hf Hf O O O O Hf Hf O O O O Hf Hf O O O O Hf Hf O O O O Hf Hf O O O O Hf Hf O O O O Hf Hf O O N Ta Ta N Ta N N Ta Ta N Ta N N Ta Ta N Ta N N Ta Ta N Ta N N Ta Ta N Ta N N Ta Ta N Ta N N Ta Ta N Ta N N Ta Ta N Ta N N Ta Ta N Ta N N Ta Ta N Ta N", "substrate_atoms": 96, "positions_from_the_learned_potential_A": [[4.57, 4.41, 6.9], [2.06, 3.42, 6.9], [3.69, 2.94, 7.9], [1.17, 4.88, 7.9], [2.49, 1.2, 8.71], [5.0, 1.41, 8.71], [2.56, 3.92, 9.32], [0.04, 3.9, 9.32], [1.27, 2.38, 10.16], [3.79, 0.23, 10.16], [0.63, 0.66, 11.1], [3.15, 1.95, 11.1], [3.17, 4.57, 11.92], [0.65, 3.25, 11.92], [3.81, 2.79, 12.86], [1.29, 5.03, 12.86], [5.02, 1.24, 13.77], [2.51, 1.36, 13.77], [0.01, 3.97, 14.24], [2.53, 3.85, 14.24], [1.23, 2.42, 15.16], [3.75, 0.18, 15.16], [1.86, 0.64, 16.09], [4.37, 1.96, 16.09], [4.37, 4.57, 16.91], [1.86, 3.25, 16.91], [3.75, 2.79, 17.84], [1.23, 5.03, 17.84], [2.53, 1.24, 18.76], [0.01, 1.36, 18.76], [2.51, 3.97, 19.23], [5.02, 3.85, 19.23], [1.29, 2.42, 20.14], [3.81, 0.18, 20.14], [0.66, 0.65, 21.1], [3.17, 1.95, 21.12], [3.14, 4.57, 21.93], [0.65, 3.29, 21.91], [3.85, 2.84, 22.79], [1.28, 5.07, 22.87], [0.11, 1.29, 23.71], [2.61, 1.33, 23.74], [0.07, 3.98, 24.28], [2.58, 3.83, 24.32], [1.33, 2.38, 25.11], [3.82, 0.25, 24.98], [2.22, 0.79, 26.17], [4.69, 1.74, 26.08], [4.57, 9.62, 6.9], [2.06, 8.63, 6.9], [3.69, 8.16, 7.9], [1.17, 10.09, 7.9], [2.49, 6.41, 8.71], [5.0, 6.62, 8.71], [2.56, 9.13, 9.32], [0.04, 9.11, 9.32], [1.27, 7.59, 10.16], [3.79, 5.45, 10.16], [0.63, 5.87, 11.1], [3.15, 7.16, 11.1], [3.17, 9.79, 11.92], [0.65, 8.46, 11.92], [3.81, 8.0, 12.86], [1.29, 10.24, 12.86], [5.02, 6.46, 13.77], [2.51, 6.58, 13.77], [0.01, 9.19, 14.24], [2.53, 9.06, 14.24], [1.23, 7.64, 15.16], [3.75, 5.4, 15.16], [1.86, 5.86, 16.09], [4.37, 7.18, 16.09], [4.37, 9.78, 16.91], [1.86, 8.47, 16.91], [3.75, 8.0, 17.84], [1.23, 10.24, 17.84], [2.53, 6.46, 18.76], [0.01, 6.58, 18.76], [2.51, 9.19, 19.23], [5.02, 9.06, 19.23], [1.29, 7.64, 20.14], [3.81, 5.4, 20.14], [0.59, 5.9, 21.17], [3.11, 7.14, 21.16], [3.18, 9.76, 21.92], [0.62, 8.46, 21.93], [3.79, 7.95, 22.87], [1.32, 10.2, 22.78], [5.0, 6.55, 23.87], [2.48, 6.48, 23.87], [0.04, 9.2, 24.3], [2.56, 9.06, 24.27], [1.22, 7.68, 25.22], [3.77, 5.33, 25.27], [2.87, 6.98, 26.25], [0.31, 6.13, 26.32], [1.36, 6.25, 39.18], [2.28, 7.87, 38.55], [4.79, 9.99, 38.27], [1.74, 9.86, 38.36], [4.8, 6.61, 37.86], [3.85, 8.49, 37.25], [1.32, 7.67, 36.75], [2.29, 9.45, 36.18], [2.3, 6.19, 35.79], [4.29, 6.22, 35.78], [4.82, 8.21, 35.36], [3.83, 9.98, 34.79], [1.31, 9.18, 34.27], [4.81, 5.75, 33.69], [2.29, 7.74, 33.28], [4.29, 7.74, 33.28], [4.82, 9.74, 32.86], [1.33, 6.28, 32.32], [1.32, 0.29, 31.76], [4.83, 7.27, 31.22], [2.28, 9.26, 30.8], [4.27, 9.27, 30.82], [2.32, 6.03, 30.42], [1.31, 7.8, 29.87], [3.95, 6.96, 29.28], [4.79, 8.89, 28.74], [2.24, 0.22, 28.11], [1.79, 5.62, 28.44], [2.35, 7.62, 28.05], [1.12, 8.94, 27.15], [3.88, 1.03, 39.18], [4.8, 2.66, 38.55], [2.28, 4.77, 38.27], [4.26, 4.65, 38.36], [2.28, 1.4, 37.86], [1.33, 3.27, 37.25], [3.84, 2.46, 36.75], [4.81, 4.23, 36.18], [4.81, 0.98, 35.79], [1.77, 1.01, 35.78], [2.3, 2.99, 35.36], [1.31, 4.76, 34.79], [3.83, 3.97, 34.27], [2.29, 0.53, 33.69], [4.81, 2.53, 33.28], [1.78, 2.53, 33.28], [2.3, 4.51, 32.87], [3.83, 1.09, 32.3], [3.86, 5.47, 31.79], [2.3, 2.05, 31.17], [4.82, 4.03, 30.79], [1.77, 4.03, 30.79], [4.81, 0.83, 30.35], [3.82, 2.61, 29.81], [1.36, 1.74, 29.18], [2.29, 3.65, 28.67], [4.88, 5.5, 28.22], [4.2, 0.4, 28.32], [4.76, 2.45, 27.93], [3.75, 4.14, 27.17]], "relaxed_positions_A": [[4.57, 4.41, 6.9], [2.06, 3.42, 6.9], [3.69, 2.94, 7.9], [1.17, 4.88, 7.9], [2.49, 1.2, 8.71], [5.0, 1.41, 8.71], [2.56, 3.92, 9.32], [0.04, 3.9, 9.32], [1.27, 2.38, 10.16], [3.79, 0.23, 10.16], [0.63, 0.66, 11.1], [3.15, 1.95, 11.1], [3.17, 4.57, 11.92], [0.65, 3.25, 11.92], [3.81, 2.79, 12.86], [1.29, 5.03, 12.86], [5.02, 1.24, 13.77], [2.51, 1.36, 13.77], [0.01, 3.97, 14.24], [2.53, 3.85, 14.24], [1.23, 2.42, 15.16], [3.75, 0.18, 15.16], [1.86, 0.64, 16.09], [4.37, 1.96, 16.09], [4.37, 4.57, 16.91], [1.86, 3.25, 16.91], [3.75, 2.79, 17.84], [1.23, 5.03, 17.84], [2.53, 1.24, 18.76], [0.01, 1.36, 18.76], [2.51, 3.97, 19.23], [5.02, 3.85, 19.23], [1.29, 2.42, 20.14], [3.81, 0.18, 20.14], [0.68, 0.63, 21.05], [3.2, 1.97, 21.07], [3.17, 4.57, 21.9], [0.67, 3.26, 21.88], [3.85, 2.83, 22.81], [1.28, 5.06, 22.86], [0.1, 1.27, 23.69], [2.62, 1.32, 23.7], [0.05, 3.98, 24.23], [2.56, 3.84, 24.27], [1.32, 2.39, 25.11], [3.8, 0.23, 25.02], [2.17, 0.81, 26.11], [4.64, 1.77, 26.03], [4.57, 9.62, 6.9], [2.06, 8.63, 6.9], [3.69, 8.16, 7.9], [1.17, 10.09, 7.9], [2.49, 6.41, 8.71], [5.0, 6.62, 8.71], [2.56, 9.13, 9.32], [0.04, 9.11, 9.32], [1.27, 7.59, 10.16], [3.79, 5.45, 10.16], [0.63, 5.87, 11.1], [3.15, 7.16, 11.1], [3.17, 9.79, 11.92], [0.65, 8.46, 11.92], [3.81, 8.0, 12.86], [1.29, 10.24, 12.86], [5.02, 6.46, 13.77], [2.51, 6.58, 13.77], [0.01, 9.19, 14.24], [2.53, 9.06, 14.24], [1.23, 7.64, 15.16], [3.75, 5.4, 15.16], [1.86, 5.86, 16.09], [4.37, 7.18, 16.09], [4.37, 9.78, 16.91], [1.86, 8.47, 16.91], [3.75, 8.0, 17.84], [1.23, 10.24, 17.84], [2.53, 6.46, 18.76], [0.01, 6.58, 18.76], [2.51, 9.19, 19.23], [5.02, 9.06, 19.23], [1.29, 7.64, 20.14], [3.81, 5.4, 20.14], [0.64, 5.87, 21.1], [3.15, 7.16, 21.09], [3.19, 9.76, 21.88], [0.65, 8.46, 21.9], [3.78, 7.95, 22.85], [1.31, 10.21, 22.79], [4.98, 6.53, 23.79], [2.45, 6.5, 23.78], [0.01, 9.18, 24.25], [2.54, 9.06, 24.2], [1.2, 7.67, 25.15], [3.77, 5.32, 25.31], [2.82, 6.94, 26.17], [0.27, 6.23, 26.27], [1.38, 6.31, 39.13], [2.3, 7.94, 38.5], [4.81, 10.05, 38.22], [1.76, 9.93, 38.3], [4.82, 6.68, 37.81], [3.87, 8.55, 37.2], [1.34, 7.74, 36.69], [2.31, 9.51, 36.12], [2.32, 6.26, 35.74], [4.31, 6.29, 35.72], [4.84, 8.27, 35.31], [3.85, 10.04, 34.73], [1.33, 9.25, 34.21], [4.83, 5.81, 33.64], [2.31, 7.81, 33.23], [4.31, 7.8, 33.23], [4.84, 9.8, 32.81], [1.33, 6.35, 32.26], [1.33, 0.36, 31.72], [4.85, 7.34, 31.16], [2.31, 9.33, 30.75], [4.31, 9.34, 30.75], [2.32, 6.1, 30.36], [1.32, 7.88, 29.79], [3.92, 7.06, 29.25], [4.79, 8.94, 28.66], [2.28, 0.31, 28.12], [1.82, 5.68, 28.38], [2.36, 7.67, 27.97], [1.19, 9.04, 27.13], [3.9, 1.1, 39.13], [4.82, 2.72, 38.5], [2.3, 4.84, 38.22], [4.28, 4.71, 38.3], [2.3, 1.46, 37.81], [1.35, 3.34, 37.2], [3.86, 2.52, 36.69], [4.83, 4.3, 36.12], [4.83, 1.05, 35.74], [1.79, 1.07, 35.72], [2.32, 3.06, 35.31], [1.33, 4.83, 34.73], [3.85, 4.04, 34.21], [2.31, 0.6, 33.64], [4.83, 2.59, 33.23], [1.79, 2.59, 33.23], [2.32, 4.57, 32.82], [3.84, 1.15, 32.24], [3.86, 5.56, 31.74], [2.31, 2.12, 31.12], [4.83, 4.11, 30.75], [1.79, 4.11, 30.74], [4.83, 0.91, 30.32], [3.83, 2.68, 29.76], [1.34, 1.83, 29.15], [2.3, 3.69, 28.6], [4.91, 5.58, 28.25], [4.24, 0.47, 28.31], [4.78, 2.49, 27.89], [3.79, 4.2, 27.16]], "largest_force_eV_per_A": 0.069}, "notes_on_the_results": {"warnings": ["The joined cell has rearranged, moving an atom of O in HfO₂ by 1.5 Å, and another search could end elsewhere."]}, "run_times": ["structure search with the learned potential PET-MAD and D3 (156 atoms): 406 s on 16 vCPUs (AMD EPYC).", "r²SCAN+rVV10 potentials and edges of a bulk crystal in our DFT code (24 atoms): 12 s on 16 vCPUs (Intel Xeon).", "HSE06 band edges of a bulk crystal in our DFT code (24 atoms): 25 s on 60 vCPUs (AMD EPYC).", "r²SCAN+rVV10 relaxation of a slab in our DFT code, 3 runs (60 to 156 atoms): 69 to 1,146 s each on 16 vCPUs (AMD EPYC, Intel Xeon).", "r²SCAN+rVV10 single point of a slab in our DFT code, 3 runs (60 to 156 atoms): 30 to 524 s each on 16 vCPUs (AMD EPYC)."]}